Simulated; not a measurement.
{"material": "R-3c Al₂O₃(01-12) on P2₁2₁2₁ ZnO₂H₂(001)", "family": "junctions of semiconductors and insulators", "design": {"substrate": "ZnO2H2", "film": "Al2O3", "fit": 1}, "method": "One abrupt interface between two stoichiometric slabs in vacuum, at 0 K, with the film strained to the substrate. Indices are on the axes of each space group's standard setting. Each crystal was relaxed beforehand in r²SCAN+rVV10 in VASP. The learned potential PET-MAD ranked its faces and endings, and with D3 chose the arrangement, and but for magnetic metals and some other magnets set the film's thinning and inner displacements and each slab's far face, which DFT holds as they are. r²SCAN+rVV10 in our DFT code (PAW, 480 eV, dipole correction) relaxed up to 6 Å on each side of the interface, and the same atoms of each slab alone, for up to three pairs of endings. The values are those of the pair with the highest work of separation less the cost of its two cuts, which is the potential's less what the bare slabs gain in DFT. Band edges are those of the unstrained bulk crystals in HSE06, plus any spin–orbit shift from r²SCAN in VASP, lined up by the atoms' potentials in each slab's middle, and followed to the interface along any field there.", "check_against_measurements": {"summary": "The valence offsets were compared with published measurements on 103 pairs, whatever face was measured, and the conduction offsets on 40, many of them derived from measured gaps. They were 0.91 and 0.93 eV off (root mean square). Half of the valence offsets were within 0.38 eV, but 19 missed by over 1 eV, and the worst by 3.9 eV. Sorted afterwards, those with a face that is said to be made neutral by a partly filled plane, or with a warning of a field, did no better than predicting no change, and those with a gap of over 6 eV were about 1.2 eV off. The work and the dipole are unchecked. About a fifth of the library was added after this comparison: most of its magnets, ordered alloys and semimetals, every crystal of over 24 atoms, and those with Pr, Nd or a noble gas.", "properties": {"valence offset": {"bar": "missed, with a mean error in a change of 0.92 eV, against a bar of 0.35 and 1.76 for predicting no change", "least_change_taken_as_resolved": "0.95 eV"}, "conduction offset": {"bar": "missed, with a mean error in a change of 0.70 eV, against a bar of 0.35 and 1.42 for predicting no change", "least_change_taken_as_resolved": "0.95 eV"}}}, "known_limit": "Our DFT code often warns that a k-mesh, which is shifted off Γ, lacks the crystal's symmetry. For 107 bulk crystals with that warning, the HSE06 gaps were within 0.1 eV of VASP's. Its effect on the slabs is untested.", "warnings": ["Nothing tests how far the two crystals would react in time, or whether this interface could be grown. Other faces, endings or oxygen contents can give very different values."], "substrate": {"formula": "ZnO2H2", "space_group": "P2_12_12_1", "lattice_lengths_A": [4.765, 5.058, 8.44], "face": "(001)", "cells_in_the_ending": 1, "outer_planes_before_relaxing": "O, ZnH at 0.5 Å, H at 0.7 Å, O at 1.2 Å", "on_the_relaxed_bare_face": "each element's outermost atom lies at a depth of 0.0 Å for O, 0.3 Å for H and 0.8 Å for Zn", "hse06_gap_eV": 4.92, "r2scan_rvv10_gap_without_spin_orbit_coupling_eV": 3.35, "spin_orbit_coupling_included": true, "bare_ionisation_energy_eV": 8.45, "bare_electron_affinity_eV": 3.53}, "film": {"formula": "Al2O3", "space_group": "R-3c", "lattice_lengths_A": [4.749, 4.749, 12.952], "face": "(01-12)", "cells_in_the_ending": 1, "outer_planes_before_relaxing": "O₂, Al₂ at 0.4 Å, O₂ at 1.1 Å, Al₂ at 1.8 Å", "on_the_relaxed_bare_face": "each element's outermost atom lies at a depth of 0.0 Å for O and 0.4 Å for Al", "note": "The lattice lengths are the unstrained crystal's, and the bare levels the strained film's.", "hse06_gap_eV": 8.2, "r2scan_rvv10_gap_without_spin_orbit_coupling_eV": 7.18, "spin_orbit_coupling_included": false, "bare_ionisation_energy_eV": 8.25, "bare_electron_affinity_eV": 0.05}, "fit": "1 cell of Al₂O₃(01-12) on 1 of ZnO₂H₂(001), with [2-1-10] along [100], in 24.1 Å² and 100 atoms; the film is strained by +0.3% and −1.1% in the plane and +0.5% along its normal", "values": {"valence_offset_eV": 0.75, "conduction_offset_eV": 4.02, "work_of_separation_J_per_m2": 2.09, "shortest_distance_across_A": 1.86, "interface_dipole_eV": 0.55, "alignment": "staggered (type II), with the lower conduction edge in ZnO₂H₂ and the higher valence edge in Al₂O₃"}, "standard_errors": {}, "definitions": {"valence_offset_eV": "The film's valence edge less the substrate's.", "conduction_offset_eV": "The film's conduction edge less the substrate's.", "work_of_separation_J_per_m2": "The energy to part the interface into two relaxed slabs, with the film still strained.", "shortest_distance_across_A": "The shortest distance between an atom of the substrate and one of the film.", "interface_dipole_eV": "How far joining raises the film's levels against the substrate's, from where a common vacuum level puts them."}, "search": ["the learned potential PET-MAD, with D3's dispersion, relaxed 32 placings, and has a work of separation of 2.09 J/m² for this one", "ZnO₂H₂ ends, before relaxing and in one cell of its face, in O, ZnH at 0.5 Å, H at 0.7 Å, O at 1.2 Å", "Al₂O₃ ends, before relaxing and in one cell of its face, in O₂, Al₂ at 0.4 Å, O₂ at 1.1 Å, Al₂ at 1.8 Å"], "other_endings": [], "bonding": "shortest distance across 1.86 Å (Al–O, the film's atom first); contacts within 1.17 times their covalent radii and 0.7 Å of both atoms' shortest: Al–O 8.3 per nm² at 1.86–2.00 Å, O–Zn 4.1 per nm² at 1.97 Å", "structure": {"cell_A": [[4.765, 0.0, 0.0], [0.0, 5.058, 0.0], [0.0, 0.0, 50.4]], "symbols": "O Zn H H O O H H Zn O O Zn H H O O H H Zn O O Zn H H O O H H Zn O O Zn H H O O H H Zn O O Zn H H O O H H Zn O O O Al Al O O Al Al O O O O Al Al O O Al Al O O O O Al Al O O Al Al O O O O Al Al O O Al Al O O O O Al Al O O Al Al O O", "substrate_atoms": 50, "positions_from_the_learned_potential_A": [[4.11, 2.11, 6.86], [3.13, 0.79, 7.66], [3.63, 3.34, 7.54], [0.26, 2.0, 7.18], [3.25, 4.07, 8.18], [1.61, 1.56, 8.59], [4.59, 4.26, 9.18], [1.18, 0.88, 9.15], [2.03, 3.24, 9.47], [0.54, 4.45, 9.83], [2.92, 3.11, 11.21], [4.42, 4.32, 11.57], [3.55, 1.65, 11.79], [2.2, 3.23, 11.88], [3.9, 0.94, 12.4], [0.86, 3.47, 12.87], [2.56, 0.7, 13.38], [1.22, 4.18, 13.46], [0.34, 1.8, 13.7], [1.84, 0.58, 14.05], [4.22, 1.95, 15.43], [2.73, 0.73, 15.79], [3.6, 3.4, 16.02], [0.18, 1.83, 16.1], [3.25, 4.12, 16.62], [1.52, 1.59, 17.09], [4.59, 4.36, 17.6], [1.17, 0.88, 17.68], [2.04, 3.26, 17.92], [0.54, 4.48, 18.27], [2.93, 3.11, 19.65], [4.42, 4.33, 20.01], [3.55, 1.65, 20.24], [2.2, 3.23, 20.32], [3.9, 0.94, 20.84], [0.86, 3.47, 21.31], [2.61, 0.72, 21.85], [1.22, 4.17, 21.91], [0.38, 1.77, 22.09], [1.87, 0.61, 22.51], [4.27, 1.67, 23.84], [2.69, 0.6, 24.27], [3.43, 3.14, 23.99], [0.1, 1.8, 24.59], [3.06, 3.81, 24.6], [1.73, 1.22, 25.93], [4.51, 3.89, 25.44], [0.95, 0.61, 25.99], [2.19, 3.2, 26.2], [0.42, 4.02, 26.14], [2.97, 4.23, 43.54], [3.83, 1.71, 43.54], [4.46, 0.05, 43.13], [2.34, 2.58, 43.13], [1.28, 1.13, 42.62], [0.76, 3.66, 42.62], [2.19, 4.77, 41.84], [4.61, 2.24, 41.84], [3.86, 0.44, 41.4], [2.94, 2.97, 41.4], [0.56, 2.16, 40.12], [1.47, 4.69, 40.12], [2.21, 2.92, 39.73], [4.59, 0.39, 39.73], [3.67, 4.02, 39.02], [3.13, 1.5, 39.02], [4.59, 2.6, 38.31], [2.21, 0.07, 38.31], [1.48, 3.35, 37.95], [0.55, 0.83, 37.95], [2.94, 5.04, 36.6], [3.86, 2.51, 36.6], [4.59, 0.74, 36.25], [2.21, 3.27, 36.25], [1.28, 1.84, 35.53], [0.75, 4.37, 35.53], [2.21, 0.42, 34.82], [4.59, 2.95, 34.82], [3.86, 1.17, 34.46], [2.94, 3.7, 34.46], [0.55, 2.86, 33.11], [1.48, 0.33, 33.11], [2.21, 3.62, 32.76], [4.59, 1.09, 32.76], [3.67, 4.72, 32.06], [3.13, 2.19, 32.06], [4.59, 3.3, 31.34], [2.21, 0.77, 31.33], [1.48, 4.05, 30.98], [0.56, 1.53, 30.97], [2.94, 0.69, 29.65], [3.87, 3.23, 29.66], [4.58, 1.46, 29.24], [2.21, 3.96, 29.29], [1.28, 2.55, 28.47], [0.75, 0.04, 28.54], [2.27, 1.05, 27.85], [4.55, 3.64, 27.84], [3.79, 1.96, 27.5], [2.93, 4.41, 27.56]], "relaxed_positions_A": [[4.11, 2.11, 6.86], [3.13, 0.79, 7.66], [3.63, 3.34, 7.54], [0.26, 2.0, 7.18], [3.25, 4.07, 8.18], [1.61, 1.56, 8.59], [4.59, 4.26, 9.18], [1.18, 0.88, 9.15], [2.03, 3.24, 9.47], [0.54, 4.45, 9.83], [2.92, 3.11, 11.21], [4.42, 4.32, 11.57], [3.55, 1.65, 11.79], [2.2, 3.23, 11.88], [3.9, 0.94, 12.4], [0.86, 3.47, 12.87], [2.56, 0.7, 13.38], [1.22, 4.18, 13.46], [0.34, 1.8, 13.7], [1.84, 0.58, 14.05], [4.22, 1.95, 15.43], [2.73, 0.73, 15.79], [3.6, 3.4, 16.02], [0.18, 1.83, 16.1], [3.25, 4.12, 16.62], [1.52, 1.59, 17.09], [4.59, 4.36, 17.6], [1.17, 0.88, 17.68], [2.04, 3.26, 17.92], [0.54, 4.48, 18.27], [2.93, 3.11, 19.65], [4.42, 4.33, 20.01], [3.55, 1.65, 20.24], [2.2, 3.23, 20.32], [3.9, 0.94, 20.84], [0.86, 3.47, 21.31], [2.61, 0.72, 21.85], [1.22, 4.17, 21.91], [0.38, 1.78, 22.11], [1.86, 0.61, 22.5], [4.28, 1.63, 23.86], [2.68, 0.58, 24.28], [3.4, 3.1, 23.98], [0.11, 1.75, 24.61], [2.94, 3.76, 24.53], [1.68, 1.18, 25.91], [4.47, 3.84, 25.41], [0.91, 0.56, 25.96], [2.16, 3.17, 26.19], [0.37, 4.0, 26.11], [2.94, 4.22, 43.52], [3.79, 1.69, 43.52], [4.42, 0.04, 43.11], [2.31, 2.56, 43.11], [1.24, 1.11, 42.6], [0.72, 3.64, 42.6], [2.16, 4.75, 41.82], [4.57, 2.23, 41.82], [3.82, 0.42, 41.38], [2.9, 2.95, 41.38], [0.52, 2.14, 40.1], [1.44, 4.67, 40.1], [2.17, 2.9, 39.71], [4.55, 0.37, 39.71], [3.63, 4.01, 39.0], [3.1, 1.48, 39.0], [4.55, 2.58, 38.29], [2.17, 0.05, 38.29], [1.44, 3.34, 37.93], [0.52, 0.81, 37.93], [2.9, 5.03, 36.58], [3.83, 2.5, 36.58], [4.55, 0.72, 36.23], [2.17, 3.25, 36.23], [1.25, 1.83, 35.51], [0.71, 4.36, 35.51], [2.17, 0.4, 34.8], [4.55, 2.93, 34.8], [3.83, 1.16, 34.44], [2.9, 3.69, 34.44], [0.52, 2.84, 33.09], [1.44, 0.32, 33.09], [2.17, 3.6, 32.74], [4.55, 1.07, 32.74], [3.63, 4.71, 32.03], [3.1, 2.18, 32.03], [4.55, 3.28, 31.32], [2.17, 0.76, 31.31], [1.44, 4.03, 30.95], [0.52, 1.51, 30.94], [2.89, 0.68, 29.62], [3.83, 3.21, 29.63], [4.53, 1.45, 29.22], [2.17, 3.95, 29.27], [1.24, 2.54, 28.44], [0.71, 0.03, 28.51], [2.23, 1.03, 27.83], [4.51, 3.63, 27.82], [3.74, 1.94, 27.46], [2.89, 4.4, 27.54]], "largest_force_eV_per_A": 0.048}, "run_times": ["structure search with the learned potential PET-MAD and D3 (100 atoms): 225 s on 16 vCPUs (AMD EPYC).", "r²SCAN+rVV10 potentials and edges of a bulk crystal in our DFT code, 2 runs (10 to 20 atoms): 7 to 8 s each on 16 vCPUs (AMD EPYC).", "HSE06 band edges of a bulk crystal in our DFT code, 2 runs (10 to 20 atoms): 19 to 20 s each on 16 vCPUs (AMD EPYC, Intel Xeon).", "r²SCAN+rVV10 relaxation of a slab in our DFT code, 3 runs (50 to 100 atoms): 25 to 280 s each on 16 vCPUs (AMD EPYC).", "r²SCAN+rVV10 single point of a slab in our DFT code, 3 runs (50 to 100 atoms): 16 to 74 s each on 16 vCPUs (AMD EPYC, Intel Xeon)."]}